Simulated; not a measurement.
{"series": "Diffusion of N as an interstitial along grain boundaries of IrAl (CsCl type)", "what_changes": "the boundary", "about": "These values are gathered from the members' own records, and the series may have further members that aren't given here. A pair of members is compared in the methods that have both. The methods disagree on it if two put it in opposite orders, each by more than any stated margin, and it's otherwise too close to tell if one is within that margin. Signs are counted likewise. A percentage is null where the mean size is within the margin. Agreement between methods doesn't show that they're right.", "quantities": [{"quantity": "migration barrier in the easiest direction, in eV", "methods_and_checks": ["r²SCAN forms and saddles in the DFT code, from a learned potential's search, with the other methods as single points on those structures, scaled to their own lattices. They're at 0 K, with one defect in a small periodic cell. Each migration barrier counts from the lowest state in its own cell, so a boundary that binds the mover can have a higher one than the crystal and still carry more. A migration barrier leaves out the cost of forming the defect. Antisites weren't sought beside a guest, while one of the host's own defects stands for any small group that was found with that atom less or more. Too few measurements could be compared to pass or fail our migration barriers in conducting compounds. The mean error of r²SCAN was 1.56 eV for 3 loosely measured activation energies of guests in films of TiN (205% of their size, with all of ours too high). Such measurements disagree widely, and a film may have open gaps between its grains."], "members": [{"member": "Σ3 (112)[1-10] symmetric tilt boundary", "r²SCAN": 1.38, "PBEsol": 1.25, "RPBE": 1.19}, {"member": "Σ5 (310)[001] symmetric tilt boundary", "r²SCAN": 0.61, "PBEsol": 0.44, "RPBE": 0.54}, {"member": "Σ3 (111)[1-10] symmetric tilt boundary", "r²SCAN": 0.74, "PBEsol": 0.72, "RPBE": 0.68}], "agreement": {"margin": 0.05, "all methods": {"on_each_member's_sign": {"agree": 3, "disagree": 0}, "on_each_pair's_order": {"agree": 3, "disagree": 0}}, "PBEsol against r²SCAN": {"on_each_member's_sign": {"agree": 3, "disagree": 0}, "on_each_pair's_order": {"agree": 3, "disagree": 0}, "mean_difference": -0.107, "mean_absolute_difference_as_percent_of_the_mean_size": 11.7, "mean_absolute_difference_in_changes_between_members_as_percent_of_their_mean_size": 19.5}, "RPBE against r²SCAN": {"on_each_member's_sign": {"agree": 3, "disagree": 0}, "on_each_pair's_order": {"agree": 3, "disagree": 0}, "mean_difference": -0.107, "mean_absolute_difference_as_percent_of_the_mean_size": 11.7, "mean_absolute_difference_in_changes_between_members_as_percent_of_their_mean_size": 16.9}}}, {"quantity": "segregation energy of the lowest state, in eV (negative where it's bound)", "methods_and_checks": ["r²SCAN forms and saddles in the DFT code, from a learned potential's search, with the other methods as single points on those structures, scaled to their own lattices. They're at 0 K, with one defect in a small periodic cell. Each migration barrier counts from the lowest state in its own cell, so a boundary that binds the mover can have a higher one than the crystal and still carry more. A migration barrier leaves out the cost of forming the defect. Antisites weren't sought beside a guest, while one of the host's own defects stands for any small group that was found with that atom less or more. Too few measurements could be compared to pass or fail our migration barriers in conducting compounds. The mean error of r²SCAN was 1.56 eV for 3 loosely measured activation energies of guests in films of TiN (205% of their size, with all of ours too high). Such measurements disagree widely, and a film may have open gaps between its grains. The perfect crystal's energy, from which a segregation energy counts, is corrected to a cell of 432 sites, by r²SCAN's change there, in every method. "], "members": [{"member": "Σ3 (112)[1-10] symmetric tilt boundary", "r²SCAN": -1.94, "PBEsol": -1.74, "RPBE": -1.6}, {"member": "Σ5 (310)[001] symmetric tilt boundary", "r²SCAN": -2.74, "PBEsol": -2.49, "RPBE": -2.31}, {"member": "Σ3 (111)[1-10] symmetric tilt boundary", "r²SCAN": -2.3, "PBEsol": -2.12, "RPBE": -1.99}], "agreement": {"margin": 0.05, "all methods": {"on_each_member's_sign": {"agree": 3, "disagree": 0}, "on_each_pair's_order": {"agree": 3, "disagree": 0}}, "PBEsol against r²SCAN": {"on_each_member's_sign": {"agree": 3, "disagree": 0}, "on_each_pair's_order": {"agree": 3, "disagree": 0}, "mean_difference": 0.21, "mean_absolute_difference_as_percent_of_the_mean_size": 9.0, "mean_absolute_difference_in_changes_between_members_as_percent_of_their_mean_size": 8.8}, "RPBE against r²SCAN": {"on_each_member's_sign": {"agree": 3, "disagree": 0}, "on_each_pair's_order": {"agree": 3, "disagree": 0}, "mean_difference": 0.36, "mean_absolute_difference_as_percent_of_the_mean_size": 15.5, "mean_absolute_difference_in_changes_between_members_as_percent_of_their_mean_size": 15.0}}}, {"quantity": "migration barrier in the easiest direction less the perfect crystal's, in eV", "methods_and_checks": ["r²SCAN forms and saddles in the DFT code, from a learned potential's search, with the other methods as single points on those structures, scaled to their own lattices. They're at 0 K, with one defect in a small periodic cell. Each migration barrier counts from the lowest state in its own cell, so a boundary that binds the mover can have a higher one than the crystal and still carry more. A migration barrier leaves out the cost of forming the defect. Antisites weren't sought beside a guest, while one of the host's own defects stands for any small group that was found with that atom less or more. Too few measurements could be compared to pass or fail our migration barriers in conducting compounds. The mean error of r²SCAN was 1.56 eV for 3 loosely measured activation energies of guests in films of TiN (205% of their size, with all of ours too high). Such measurements disagree widely, and a film may have open gaps between its grains."], "members": [{"member": "Σ3 (112)[1-10] symmetric tilt boundary", "r²SCAN": 0.9, "PBEsol": 0.75, "RPBE": 0.75}, {"member": "Σ5 (310)[001] symmetric tilt boundary", "r²SCAN": 0.13, "PBEsol": -0.05, "RPBE": 0.1}, {"member": "Σ3 (111)[1-10] symmetric tilt boundary", "r²SCAN": 0.26, "PBEsol": 0.23, "RPBE": 0.23}], "agreement": {"margin": 0.05, "all methods": {"on_each_member's_sign": {"agree": 2, "disagree": 0, "too_close_to_tell": 1}, "on_each_pair's_order": {"agree": 3, "disagree": 0}}, "PBEsol against r²SCAN": {"on_each_member's_sign": {"agree": 2, "disagree": 0, "too_close_to_tell": 1}, "on_each_pair's_order": {"agree": 3, "disagree": 0}, "mean_difference": -0.12, "mean_absolute_difference_as_percent_of_the_mean_size": 27.9, "mean_absolute_difference_in_changes_between_members_as_percent_of_their_mean_size": 19.5}, "RPBE against r²SCAN": {"on_each_member's_sign": {"agree": 3, "disagree": 0}, "on_each_pair's_order": {"agree": 3, "disagree": 0}, "mean_difference": -0.07, "mean_absolute_difference_as_percent_of_the_mean_size": 16.3, "mean_absolute_difference_in_changes_between_members_as_percent_of_their_mean_size": 15.6}}}, {"quantity": "activation energy of that mover's dilute flux in the easiest direction less the perfect crystal's, in eV (with the segregation energy counted)", "methods_and_checks": ["r²SCAN forms and saddles in the DFT code, from a learned potential's search, with the other methods as single points on those structures, scaled to their own lattices. They're at 0 K, with one defect in a small periodic cell. Each migration barrier counts from the lowest state in its own cell, so a boundary that binds the mover can have a higher one than the crystal and still carry more. A migration barrier leaves out the cost of forming the defect. Antisites weren't sought beside a guest, while one of the host's own defects stands for any small group that was found with that atom less or more. Too few measurements could be compared to pass or fail our migration barriers in conducting compounds. The mean error of r²SCAN was 1.56 eV for 3 loosely measured activation energies of guests in films of TiN (205% of their size, with all of ours too high). Such measurements disagree widely, and a film may have open gaps between its grains. The perfect crystal's energy, from which a segregation energy counts, is corrected to a cell of 432 sites, by r²SCAN's change there, in every method. "], "members": [{"member": "Σ3 (112)[1-10] symmetric tilt boundary", "r²SCAN": -1.04, "PBEsol": -0.98, "RPBE": -0.85}, {"member": "Σ5 (310)[001] symmetric tilt boundary", "r²SCAN": -2.61, "PBEsol": -2.54, "RPBE": -2.21}, {"member": "Σ3 (111)[1-10] symmetric tilt boundary", "r²SCAN": -2.04, "PBEsol": -1.89, "RPBE": -1.76}], "agreement": {"margin": 0.05, "all methods": {"on_each_member's_sign": {"agree": 3, "disagree": 0}, "on_each_pair's_order": {"agree": 3, "disagree": 0}}, "PBEsol against r²SCAN": {"on_each_member's_sign": {"agree": 3, "disagree": 0}, "on_each_pair's_order": {"agree": 3, "disagree": 0}, "mean_difference": 0.0933, "mean_absolute_difference_as_percent_of_the_mean_size": 4.9, "mean_absolute_difference_in_changes_between_members_as_percent_of_their_mean_size": 5.7}, "RPBE against r²SCAN": {"on_each_member's_sign": {"agree": 3, "disagree": 0}, "on_each_pair's_order": {"agree": 3, "disagree": 0}, "mean_difference": 0.29, "mean_absolute_difference_as_percent_of_the_mean_size": 15.3, "mean_absolute_difference_in_changes_between_members_as_percent_of_their_mean_size": 13.4}}}]}